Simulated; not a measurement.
{"material": "P2₁3 CoSi(110) on R3c BiAlO₃(11-20)", "family": "metals on semiconductors and insulators", "design": {"substrate": "BiAlO3", "film": "CoSi", "fit": 1}, "method": "One abrupt interface between two stoichiometric slabs in vacuum, at 0 K, with the film strained to the substrate. Indices are on the axes of each space group's standard setting. Each crystal was relaxed beforehand in r²SCAN+rVV10 in VASP. The learned potential PET-MAD ranked its faces and endings, and with D3 chose the arrangement, and but for magnetic metals and some other magnets set the film's thinning and inner displacements and each slab's far face, which DFT holds as they are. r²SCAN+rVV10 in our DFT code (PAW, 480 eV, dipole correction) relaxed up to 6 Å on each side of the interface, and the same atoms of each slab alone, for up to three pairs of endings. The values are those of the pair with the highest work of separation less the cost of its two cuts, which is the potential's less what the bare slabs gain in DFT. Band edges are those of the unstrained bulk crystals in HSE06, plus any spin–orbit shift, lined up by the atoms' potentials in each slab's middle, and followed to the interface along any field there. The spin–orbit shifts of BiAlO₃ are HSE06's own, on that build. They're how far the whole zone's edges move, against the mean potential, when the coupling is turned on.", "check_against_measurements": {"summary": "The barriers were compared with published measurements on 249 pairs, whatever face was measured and with a pair's two barriers related by its measured gap, and were 0.45 eV off for electrons and 0.53 for holes (root mean square), with the largest misses on wide gaps. Their differences between two substrates under one metal beat predicting none, though for electrons only narrowly without the gaps of over 5 eV, but those between two metals on one substrate didn't: they were 0.44 eV off against 0.38, though 70% of those measured at 0.2 eV or more had the right sign. The works were compared with those of 62 pairs, mostly from liquid drops on ceramics or glass and then raised by 28% (the median by which the solid metals' calculated surface energies exceed their liquids' measured surface tensions), and were 0.76 J/m² too high on average, most of all on nitrides, SiC and diamond, and their differences were worse than predicting none (1.04 against 0.54 J/m²). The dipole is unchecked. Where two metals' barriers were calculated to differ by 0.65 eV or more, the measured difference was typically a third of that, so a ranking of metals is the calculation's, and may not hold in real contacts. The 25 electron barriers that were calculated at 0.6 eV or less, with 1.5 eV or more for holes, were 0.5 eV too low on average. About a fifth of the library was added after this comparison: most of its magnets, ordered alloys and semimetals, every crystal of over 24 atoms, and those with Pr, Nd or a noble gas. Eleven electron barriers with those metals, seven of them Cr's, were then 0.77 eV off, or 0.43 without Cr on BN, which was 2.2 eV too low. Three more were stopped unfinished.", "properties": {"electron barrier": {"bar": "missed, with an error in a change of substrate of 0.63 eV, against a bar of 0.40 and 1.31 for predicting no change", "least_change_taken_as_resolved": "0.65 eV"}, "hole barrier": {"bar": "missed, with an error in a change of substrate of 0.80 eV, against a bar of 0.40 and 1.71 for predicting no change", "least_change_taken_as_resolved": "0.8 eV"}}, "failed": {"a barrier's change between two metals on one substrate": "an error of 0.44 eV, against a bar of 0.40 and 0.38 for predicting no change", "work of separation": "an error in a change of 1.04 J/m², against a bar of 0.45 and 0.54 for predicting no change"}}, "known_limit": "Against measurements of liquid metals on crystals with a gap, this method's works of separation did worse than predicting no change. They are those of ideal, clean faces, and can be many times the measured ones, above all on diamond, SiC and nitrides. Our DFT code often warns that a k-mesh, which is shifted off Γ, lacks the crystal's symmetry. For 107 bulk crystals with that warning, the HSE06 gaps were within 0.1 eV of VASP's. Its effect on the slabs is untested.", "warnings": ["Nothing tests how far the two crystals would react in time, or whether this interface could be grown. Other faces, endings or oxygen contents can give very different values."], "caution": "Some of these results are doubtful; see the notes after them.", "substrate": {"formula": "BiAlO3", "space_group": "R3c", "lattice_lengths_A": [5.351, 5.351, 13.242], "face": "(11-20)", "cells_in_the_ending": 1, "outer_planes_before_relaxing": "O₂, Bi₂Al₂O at 1.4 Å, O at 1.7 Å, O₄ at 2.8 Å (the cut goes through a plane of O₄, and leaves it partly filled, with O₂)", "on_the_relaxed_bare_face": "each element's outermost atom lies at a depth of 0.0 Å for O, 0.5 Å for Bi and 1.3 Å for Al", "hse06_gap_eV": 3.56, "r2scan_rvv10_gap_without_spin_orbit_coupling_eV": 3.33, "spin_orbit_coupling_included": true, "bare_ionisation_energy_eV": null, "bare_electron_affinity_eV": null}, "film": {"formula": "CoSi", "space_group": "P2_13", "lattice_lengths_A": [4.376, 4.376, 4.376], "face": "(110)", "cells_in_the_ending": 1, "outer_planes_before_relaxing": "Si, CoSi at 0.6 Å, Co₂ at 1.4 Å, CoSi at 2.1 Å", "on_the_relaxed_bare_face": "each element's outermost atom lies at a depth of 0.0 Å for Si and 0.6 Å for Co", "note": "The lattice lengths are the unstrained crystal's, and the bare levels the strained film's.", "bare_work_function_eV": 5.11}, "fit": "3 cells of CoSi(110) on 2 of BiAlO₃(11-20), with [1-11] along [2-201], in 81.8 Å² and 236 atoms; the film is strained by +0.9% and −0.1% in the plane and −0.1% along its normal", "values": {"electron_barrier_eV": 0.71, "hole_barrier_eV": 2.85, "work_of_separation_J_per_m2": null, "shortest_distance_across_A": 1.66, "interface_dipole_eV": null}, "standard_errors": {"work_of_separation_J_per_m2": null, "electron_barrier_eV": 0.07, "hole_barrier_eV": 0.07, "interface_dipole_eV": null}, "definitions": {"electron_barrier_eV": "The substrate's conduction edge less the Fermi level.", "hole_barrier_eV": "The Fermi level less the substrate's valence edge.", "work_of_separation_J_per_m2": "The energy to part the interface into two relaxed slabs, with the film still strained.", "shortest_distance_across_A": "The shortest distance between an atom of the substrate and one of the film.", "interface_dipole_eV": "How far joining raises the film's levels against the substrate's, from where a common vacuum level puts them.", "standard_errors": "Rough allowances for tied endings, a field in a slab, charge in r²SCAN's bands or a semimetal's gap on the k-mesh. They aren't statistical, and leave out the method's own error."}, "search": ["BiAlO₃ ends, before relaxing and in one cell of its face, in O₂, Bi₂Al₂O at 1.4 Å, O at 1.7 Å, O₄ at 2.8 Å (the cut goes through a plane of O₄, and leaves it partly filled, with O₂)", "CoSi ends, before relaxing and in one cell of its face, in Si, CoSi at 0.6 Å, Co₂ at 1.4 Å, CoSi at 2.1 Å", "CoSi is chiral, and the search may have laid it in either hand"], "other_endings": null, "bonding": "shortest distance across 1.66 Å (Si–O, the film's atom first); contacts within 1.17 times their covalent radii and 0.7 Å of both atoms' shortest: Si–O 6.1 per nm² at 1.66–1.74 Å, Co–O 2.4 per nm² at 2.02–2.17 Å, Co–Bi 3.7 per nm² at 2.64–2.90 Å, Si–Bi 2.4 per nm² at 2.66–2.68 Å", "structure": {"cell_A": [[0.073, 7.593, 0.0], [-10.776, 0.0, 0.0], [0.0, 0.0, 44.8]], "symbols": "O O O Bi Bi Al Al O O O O O O Bi Bi Al Al O O O O O O Bi Bi Al Al O O O O O O Bi Bi Al Al O O O O O O Bi Bi Al Al O O O O O O Bi Bi Al Al O O O O O O Bi Bi Al Al O O O O O O Bi Bi Al Al O O O O O O Bi Bi Al Al O O O O O O Bi Bi Al Al O O O O O O Bi Bi Al Al O O O O O O Bi Bi Al Al O O O O O O Bi Bi Al Al O O O O O O Bi Bi Al Al O O O Si Co Si Co Co Co Si Si Si Co Si Co Co Co Si Si Si Co Si Co Co Co Si Si Si Co Si Co Co Co Si Si Si Co Si Co Co Co Si Si Si Co Si Co Co Co Si Si Si Co Si Co Co Co Si Si Si Co Si Co Co Co Si Si Si Co Si Co Co Co Si Si Si Co Si Co Co Co Si Si Si Co Si Co Co Co Si Si Si Co Si Co Co Co Si Si", "substrate_atoms": 140, "positions_from_the_learned_potential_A": [[-3.87, 5.85, 6.76], [-3.3, 2.39, 6.58], [-2.07, 0.11, 7.43], [-5.22, 0.0, 7.82], [-4.5, 3.89, 7.37], [-2.49, 6.04, 8.01], [-2.37, 1.84, 7.96], [-2.56, 4.23, 8.28], [-0.86, 1.93, 8.96], [-3.69, 6.45, 9.29], [-0.87, 6.17, 9.08], [-3.57, 1.91, 9.33], [-4.83, 4.07, 10.28], [-2.62, 3.93, 10.58], [-2.71, 0.22, 10.72], [-5.13, 2.15, 10.45], [-5.05, 5.93, 10.53], [-4.99, 0.29, 10.88], [-3.47, 5.86, 11.77], [-0.99, 2.4, 11.82], [-3.66, 2.33, 11.92], [-0.77, 5.86, 12.05], [-2.24, 0.26, 13.02], [-5.33, 0.04, 13.24], [-5.29, 3.84, 13.24], [-2.33, 5.91, 13.24], [-2.36, 2.12, 13.24], [-2.2, 4.06, 13.45], [-0.81, 2.07, 14.43], [-3.68, 6.17, 14.51], [-0.98, 6.17, 14.64], [-3.5, 2.07, 14.73], [-4.89, 4.06, 15.7], [-2.59, 3.84, 15.91], [-2.63, 0.04, 15.91], [-5.06, 2.12, 15.91], [-5.02, 5.91, 15.91], [-4.93, 0.26, 16.13], [-3.46, 5.86, 17.1], [-1.02, 2.37, 17.19], [-3.71, 2.37, 17.32], [-0.77, 5.86, 17.4], [-2.24, 0.26, 18.38], [-5.33, 0.04, 18.59], [-5.29, 3.84, 18.59], [-2.33, 5.91, 18.59], [-2.36, 2.12, 18.59], [-2.2, 4.06, 18.8], [-0.83, 2.02, 19.82], [-3.65, 6.12, 19.86], [-0.97, 6.18, 19.98], [-3.54, 2.11, 20.06], [-4.96, 4.08, 21.08], [-2.73, 3.99, 21.2], [-2.74, 0.1, 21.14], [-5.09, 2.12, 21.37], [-5.1, 5.96, 21.42], [-4.94, 0.28, 21.38], [-3.49, 5.94, 22.43], [-0.93, 2.52, 22.79], [-3.69, 2.45, 22.7], [-0.84, 5.73, 22.76], [-2.25, 0.32, 23.72], [-4.95, 0.49, 25.16], [-5.4, 3.94, 24.5], [-2.26, 6.14, 23.8], [-2.34, 2.05, 23.76], [-2.98, 4.8, 24.67], [-0.98, 6.33, 25.34], [-2.05, 2.71, 25.45], [-9.26, 5.85, 6.76], [-8.69, 2.39, 6.58], [-7.46, 0.11, 7.43], [-10.6, 0.0, 7.82], [-9.89, 3.89, 7.37], [-7.88, 6.04, 8.01], [-7.76, 1.84, 7.96], [-7.94, 4.23, 8.28], [-6.25, 1.93, 8.96], [-9.08, 6.45, 9.29], [-6.26, 6.17, 9.08], [-8.95, 1.91, 9.33], [-10.22, 4.07, 10.28], [-8.01, 3.93, 10.58], [-8.09, 0.22, 10.72], [-10.52, 2.15, 10.45], [-10.44, 5.93, 10.53], [-10.37, 0.29, 10.88], [-8.86, 5.86, 11.77], [-6.38, 2.4, 11.82], [-9.05, 2.33, 11.92], [-6.16, 5.86, 12.05], [-7.62, 0.26, 13.02], [-10.71, 0.04, 13.24], [-10.68, 3.84, 13.24], [-7.72, 5.91, 13.24], [-7.75, 2.12, 13.24], [-7.59, 4.06, 13.45], [-6.19, 2.07, 14.43], [-9.06, 6.17, 14.51], [-6.37, 6.17, 14.64], [-8.89, 2.07, 14.73], [-10.28, 4.06, 15.7], [-7.98, 3.84, 15.91], [-8.02, 0.04, 15.91], [-10.45, 2.12, 15.91], [-10.41, 5.91, 15.91], [-10.32, 0.26, 16.13], [-8.85, 5.86, 17.1], [-6.41, 2.37, 17.19], [-9.1, 2.37, 17.32], [-6.16, 5.86, 17.4], [-7.62, 0.26, 18.38], [-10.71, 0.04, 18.59], [-10.68, 3.84, 18.59], [-7.72, 5.91, 18.59], [-7.75, 2.12, 18.59], [-7.59, 4.06, 18.8], [-6.24, 2.1, 19.81], [-9.02, 6.16, 19.97], [-6.36, 6.18, 20.0], [-8.86, 2.03, 20.1], [-10.33, 4.05, 20.97], [-7.84, 3.82, 21.19], [-7.82, 0.13, 21.17], [-10.47, 2.17, 21.26], [-10.44, 5.86, 21.23], [-10.32, 0.27, 21.59], [-9.16, 5.63, 22.76], [-6.62, 2.16, 22.41], [-9.2, 2.53, 22.6], [-6.37, 5.8, 22.7], [-8.01, 0.16, 23.68], [-10.34, 7.54, 23.78], [-10.32, 3.93, 23.93], [-7.71, 5.87, 23.84], [-7.87, 2.02, 23.76], [-7.63, 3.82, 24.2], [-8.67, 5.73, 25.46], [-9.3, 1.94, 25.01], [-10.72, 3.86, 38.22], [-5.03, 0.5, 37.65], [-2.91, 1.3, 37.66], [-0.87, 0.46, 37.01], [-1.65, 3.03, 36.84], [-3.06, 7.01, 36.09], [-10.3, 2.17, 36.34], [-4.57, 1.26, 35.58], [-1.86, 1.28, 35.22], [-3.22, 3.04, 34.63], [-1.07, 3.78, 34.65], [-9.76, 3.03, 33.98], [-3.49, 0.5, 33.73], [-1.31, 1.96, 33.09], [-1.26, 7.27, 33.11], [-2.74, 3.8, 32.53], [-0.05, 3.79, 32.14], [-5.04, 0.5, 31.57], [-2.88, 1.26, 31.55], [-0.8, 0.51, 30.92], [-1.68, 3.03, 30.68], [-3.05, 7.02, 30.03], [-10.28, 2.22, 30.03], [-4.55, 1.25, 29.45], [-1.85, 1.25, 29.04], [-3.21, 3.02, 28.51], [-1.06, 3.78, 28.35], [-9.76, 3.07, 27.91], [-3.49, 0.52, 27.6], [-1.23, 1.78, 26.98], [-1.37, 7.13, 26.75], [-2.8, 4.09, 26.14], [-7.15, 1.33, 38.22], [-1.39, 5.56, 37.65], [-10.04, 6.36, 37.66], [-8.0, 5.52, 37.01], [-8.85, 0.5, 36.84], [-10.27, 4.48, 36.09], [-6.66, 7.23, 36.34], [-0.93, 6.32, 35.58], [-9.0, 6.34, 35.22], [-10.43, 0.51, 34.63], [-8.28, 1.25, 34.65], [-6.19, 0.5, 33.98], [-10.63, 5.56, 33.73], [-8.44, 7.02, 33.09], [-8.47, 4.74, 33.11], [-9.95, 1.26, 32.53], [-7.26, 1.26, 32.14], [-1.41, 5.57, 31.57], [-10.02, 6.33, 31.55], [-7.94, 5.58, 30.92], [-8.88, 0.51, 30.68], [-10.27, 4.49, 30.06], [-6.63, 7.29, 30.03], [-0.95, 6.32, 29.44], [-9.0, 6.33, 29.03], [-10.41, 0.51, 28.53], [-8.21, 1.3, 28.38], [-6.14, 0.51, 27.82], [-10.64, 5.58, 27.69], [-8.38, 7.07, 27.01], [-8.56, 4.76, 26.9], [-9.83, 1.42, 26.48], [-3.51, 6.39, 38.22], [-8.6, 3.03, 37.65], [-6.47, 3.83, 37.66], [-4.43, 2.99, 37.01], [-5.21, 5.57, 36.84], [-6.7, 1.95, 36.09], [-3.1, 4.7, 36.34], [-8.14, 3.79, 35.58], [-5.43, 3.81, 35.22], [-6.79, 5.57, 34.63], [-4.64, 6.31, 34.65], [-2.55, 5.57, 33.98], [-7.06, 3.03, 33.73], [-4.87, 4.49, 33.09], [-4.9, 2.21, 33.11], [-6.31, 6.33, 32.53], [-3.62, 6.32, 32.14], [-8.61, 3.03, 31.58], [-6.45, 3.8, 31.57], [-4.36, 3.03, 30.93], [-5.24, 5.57, 30.7], [-6.68, 1.95, 30.04], [-3.06, 4.73, 30.02], [-8.16, 3.79, 29.47], [-5.46, 3.8, 29.13], [-6.78, 5.59, 28.56], [-4.58, 6.35, 28.42], [-2.56, 5.5, 27.88], [-7.08, 3.15, 27.66], [-4.86, 4.49, 27.08], [-4.92, 2.29, 27.09], [-6.24, 6.22, 26.5]], "relaxed_positions_A": [[-3.87, 5.85, 6.76], [-3.3, 2.39, 6.58], [-2.07, 0.11, 7.43], [-5.22, 0.0, 7.82], [-4.5, 3.89, 7.37], [-2.49, 6.04, 8.01], [-2.37, 1.84, 7.96], [-2.56, 4.23, 8.28], [-0.86, 1.93, 8.96], [-3.69, 6.45, 9.29], [-0.87, 6.17, 9.08], [-3.57, 1.91, 9.33], [-4.83, 4.07, 10.28], [-2.62, 3.93, 10.58], [-2.71, 0.22, 10.72], [-5.13, 2.15, 10.45], [-5.05, 5.93, 10.53], [-4.99, 0.29, 10.88], [-3.47, 5.86, 11.77], [-0.99, 2.4, 11.82], [-3.66, 2.33, 11.92], [-0.77, 5.86, 12.05], [-2.24, 0.26, 13.02], [-5.33, 0.04, 13.24], [-5.29, 3.84, 13.24], [-2.33, 5.91, 13.24], [-2.36, 2.12, 13.24], [-2.2, 4.06, 13.45], [-0.81, 2.07, 14.43], [-3.68, 6.17, 14.51], [-0.98, 6.17, 14.64], [-3.5, 2.07, 14.73], [-4.89, 4.06, 15.7], [-2.59, 3.84, 15.91], [-2.63, 0.04, 15.91], [-5.06, 2.12, 15.91], [-5.02, 5.91, 15.91], [-4.93, 0.26, 16.13], [-3.46, 5.86, 17.1], [-1.02, 2.37, 17.19], [-3.71, 2.37, 17.32], [-0.77, 5.86, 17.4], [-2.24, 0.26, 18.38], [-5.33, 0.04, 18.59], [-5.29, 3.84, 18.59], [-2.33, 5.91, 18.59], [-2.36, 2.12, 18.59], [-2.2, 4.06, 18.8], [-0.81, 2.01, 19.8], [-3.65, 6.11, 19.85], [-0.96, 6.19, 19.97], [-3.53, 2.12, 20.06], [-4.98, 4.07, 21.07], [-2.74, 3.99, 21.22], [-2.76, 0.1, 21.16], [-5.11, 2.13, 21.36], [-5.11, 5.95, 21.41], [-4.95, 0.28, 21.36], [-3.52, 5.93, 22.42], [-0.96, 2.54, 22.77], [-3.7, 2.47, 22.68], [-0.87, 5.7, 22.74], [-2.29, 0.33, 23.64], [-4.93, 0.5, 25.21], [-5.37, 3.88, 24.57], [-2.28, 6.14, 23.8], [-2.36, 2.06, 23.76], [-2.99, 4.78, 24.66], [-1.04, 6.38, 25.28], [-2.07, 2.71, 25.45], [-9.26, 5.85, 6.76], [-8.69, 2.39, 6.58], [-7.46, 0.11, 7.43], [-10.6, 0.0, 7.82], [-9.89, 3.89, 7.37], [-7.88, 6.04, 8.01], [-7.76, 1.84, 7.96], [-7.94, 4.23, 8.28], [-6.25, 1.93, 8.96], [-9.08, 6.45, 9.29], [-6.26, 6.17, 9.08], [-8.95, 1.91, 9.33], [-10.22, 4.07, 10.28], [-8.01, 3.93, 10.58], [-8.09, 0.22, 10.72], [-10.52, 2.15, 10.45], [-10.44, 5.93, 10.53], [-10.37, 0.29, 10.88], [-8.86, 5.86, 11.77], [-6.38, 2.4, 11.82], [-9.05, 2.33, 11.92], [-6.16, 5.86, 12.05], [-7.62, 0.26, 13.02], [-10.71, 0.04, 13.24], [-10.68, 3.84, 13.24], [-7.72, 5.91, 13.24], [-7.75, 2.12, 13.24], [-7.59, 4.06, 13.45], [-6.19, 2.07, 14.43], [-9.06, 6.17, 14.51], [-6.37, 6.17, 14.64], [-8.89, 2.07, 14.73], [-10.28, 4.06, 15.7], [-7.98, 3.84, 15.91], [-8.02, 0.04, 15.91], [-10.45, 2.12, 15.91], [-10.41, 5.91, 15.91], [-10.32, 0.26, 16.13], [-8.85, 5.86, 17.1], [-6.41, 2.37, 17.19], [-9.1, 2.37, 17.32], [-6.16, 5.86, 17.4], [-7.62, 0.26, 18.38], [-10.71, 0.04, 18.59], [-10.68, 3.84, 18.59], [-7.72, 5.91, 18.59], [-7.75, 2.12, 18.59], [-7.59, 4.06, 18.8], [-6.21, 2.1, 19.77], [-9.02, 6.16, 19.97], [-6.35, 6.18, 19.96], [-8.86, 2.04, 20.11], [-10.35, 4.04, 20.93], [-7.88, 3.8, 21.21], [-7.77, 0.08, 21.26], [-10.48, 2.16, 21.26], [-10.45, 5.86, 21.24], [-10.35, 0.27, 21.61], [-9.2, 5.61, 22.77], [-6.67, 2.12, 22.38], [-9.23, 2.56, 22.61], [-6.47, 5.88, 22.61], [-8.07, 0.16, 23.67], [-10.35, 7.57, 23.81], [-10.39, 3.95, 23.95], [-7.74, 5.81, 23.85], [-7.91, 2.03, 23.75], [-7.61, 3.85, 24.12], [-8.7, 5.69, 25.46], [-9.3, 1.96, 25.02], [-10.72, 3.86, 38.3], [-5.04, 0.49, 37.73], [-2.91, 1.3, 37.74], [-0.87, 0.45, 37.09], [-1.65, 3.03, 36.92], [-3.07, 7.01, 36.17], [-10.31, 2.16, 36.42], [-4.58, 1.25, 35.66], [-1.87, 1.28, 35.3], [-3.22, 3.04, 34.71], [-1.08, 3.78, 34.73], [-9.77, 3.03, 34.05], [-3.5, 0.5, 33.81], [-1.31, 1.96, 33.17], [-1.26, 7.27, 33.18], [-2.75, 3.79, 32.61], [-0.06, 3.79, 32.22], [-5.05, 0.5, 31.63], [-2.89, 1.26, 31.62], [-0.81, 0.5, 30.99], [-1.69, 3.02, 30.74], [-3.06, 7.02, 30.06], [-10.3, 2.22, 30.1], [-4.55, 1.25, 29.52], [-1.85, 1.24, 29.1], [-3.21, 3.0, 28.55], [-1.06, 3.78, 28.43], [-9.78, 3.08, 27.96], [-3.49, 0.53, 27.62], [-1.24, 1.74, 27.01], [-1.35, 7.07, 26.77], [-2.81, 4.1, 26.17], [-7.15, 1.33, 38.3], [-1.4, 5.55, 37.73], [-10.05, 6.36, 37.74], [-8.01, 5.52, 37.09], [-8.86, 0.5, 36.92], [-10.27, 4.48, 36.17], [-6.67, 7.23, 36.42], [-0.94, 6.32, 35.66], [-9.0, 6.34, 35.3], [-10.43, 0.51, 34.71], [-8.29, 1.25, 34.73], [-6.2, 0.5, 34.05], [-10.63, 5.56, 33.81], [-8.45, 7.02, 33.17], [-8.47, 4.74, 33.18], [-9.96, 1.26, 32.61], [-7.27, 1.26, 32.22], [-1.43, 5.56, 31.64], [-10.03, 6.33, 31.62], [-7.94, 5.57, 30.98], [-8.89, 0.5, 30.73], [-10.28, 4.49, 30.13], [-6.64, 7.28, 30.09], [-0.96, 6.31, 29.51], [-9.0, 6.34, 29.09], [-10.42, 0.53, 28.56], [-8.23, 1.31, 28.47], [-6.16, 0.51, 27.84], [-10.65, 5.59, 27.78], [-8.37, 7.14, 27.05], [-8.6, 4.78, 26.94], [-9.8, 1.42, 26.51], [-3.51, 6.39, 38.3], [-8.6, 3.02, 37.73], [-6.48, 3.83, 37.74], [-4.44, 2.99, 37.09], [-5.22, 5.56, 36.92], [-6.71, 1.95, 36.17], [-3.1, 4.7, 36.42], [-8.15, 3.78, 35.66], [-5.44, 3.81, 35.3], [-6.79, 5.57, 34.71], [-4.65, 6.31, 34.73], [-2.56, 5.56, 34.05], [-7.07, 3.03, 33.81], [-4.88, 4.49, 33.17], [-4.9, 2.21, 33.18], [-6.32, 6.32, 32.61], [-3.63, 6.32, 32.22], [-8.62, 3.02, 31.65], [-6.46, 3.8, 31.63], [-4.36, 3.03, 30.99], [-5.25, 5.57, 30.75], [-6.68, 1.95, 30.09], [-3.08, 4.73, 30.09], [-8.17, 3.79, 29.54], [-5.48, 3.81, 29.18], [-6.8, 5.59, 28.58], [-4.59, 6.33, 28.48], [-2.56, 5.48, 27.9], [-7.12, 3.16, 27.71], [-4.89, 4.48, 27.09], [-4.95, 2.3, 27.17], [-6.25, 6.23, 26.52]], "largest_force_eV_per_A": 0.091}, "notes_on_the_results": {"warnings": ["BiAlO₃'s bare levels, and so the dipole, are those of its partly filled plane, and may be far from a real surface's. So may the line-up, where the crystals hardly bond.", "The joined cell has rearranged, moving an atom of O in BiAlO₃ by 2.6 Å, and another search could end elsewhere.", "The crystals have begun to react or mix, and the values include that. These atoms have lost at least half of their shortest bonds to their own crystal, and are bonded to the other: 1 Bi of BiAlO₃ (from O to Si).", "Alone, the slab of BiAlO₃ has rearranged, moving an atom of O by 2.2 Å. Its bare levels are that slab's, and the work is measured against it.", "The comparison with measurements had no search of the whole zone, and took every spin–orbit shift from r²SCAN, so it doesn't test how the edges of BiAlO₃ are found here.", "Another pair of endings ties with the first, in this ranking or in the potential's alone, so its values could have come first."], "why_null": "Values of bare_ionisation_energy_eV, bare_electron_affinity_eV, work_of_separation_J_per_m2, interface_dipole_eV and other_endings that aren't known to be sound are left out."}, "run_times": ["structure search with the learned potential PET-MAD and D3 (236 atoms): 2,287 s on 16 vCPUs (AMD EPYC).", "r²SCAN+rVV10 potentials and edges of a bulk crystal in our DFT code (10 atoms): 5 s on 16 vCPUs (AMD EPYC).", "HSE06 band edges of a bulk crystal in our DFT code (10 atoms): 10 s on 16 vCPUs (AMD EPYC).", "r²SCAN+rVV10 relaxation of a slab in our DFT code, 7 runs (96 to 236 atoms): 69 to 1,635 s each on 16 vCPUs (AMD EPYC).", "r²SCAN+rVV10 single point of a slab in our DFT code, 3 runs (236 atoms): 361 to 507 s each on 60 vCPUs (AMD EPYC, Intel Xeon).", "r²SCAN+rVV10 single point of a slab in our DFT code, 4 runs (96 to 140 atoms): 86 to 214 s each on 16 vCPUs (AMD EPYC).", "HSE06 band edges of BiAlO₃, at listed points and over the zone, in our DFT code (10 atoms): 27 s on 16 vCPUs (AMD EPYC).", "HSE06 band edges of BiAlO₃ over the zone, without and with spin–orbit coupling, each started from r²SCAN, in our DFT code (10 atoms): 549 s on 16 vCPUs (Intel Xeon)."]}